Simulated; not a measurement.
{"material": "amorphous As₁₆Si₇Se₇₇", "family": "chalcogenide glasses", "design": {"Ge": 0, "As": 16, "Sb": 0, "Si": 7, "Ga": 0, "chalcogens": {"Se": 100}}, "nominal_atomic_percent": {"As": 16, "Si": 7, "Se": 77.0}, "method": "One small cell of this glass, which a learned potential quenched from the melt. r²SCAN-D3 in the DFT code relaxed the atoms without spin, in a cell whose volume the potential had set, and HSE06 was run on the result. A gap lies between a cell's highest filled and lowest empty levels at Γ. The gap without tail states leaves about four orbitals per hundred atoms out of each band. The formation energy is from the elements' crystals, with no correction. The quench is many orders of magnitude faster than any real melt's, and the glass has no hydrogen or pores, so a deposited film may be denser or lighter. This composition may crystallise or unmix when it is really melted. In tests r²SCAN-D3 lowered the potential's resting cells by 20 to 75 meV/atom, so the potential's structures are approximate.", "check_against_measurements": "None of these values has been checked against measurements.", "atoms_in_the_cell": {"As": 12, "Se": 61, "Si": 6}, "shows_crystalline_order": false, "formation_energy_ev_per_atom": -0.083, "r2scan_gap_ev": 1.547, "r2scan_gap_without_tail_states_ev": 1.858, "hse06_gap_ev": 2.137, "hse06_gap_without_tail_states_ev": 2.461, "relaxation": {"converged": true, "steps": 25, "energy_change_ev": -2.303, "largest_force_left_ev_per_angstrom": 0.04}, "structure_from_the_learned_potential": {"cubic_cell_side_angstrom": 13.522, "positions_angstrom": {"As": [[1.095, 8.775, 0.141], [3.267, 11.951, 8.488], [5.816, 8.384, 11.535], [13.492, 12.866, 8.709], [12.303, 3.623, 2.972], [9.657, 4.072, 9.631], [0.265, 3.312, 9.8], [8.803, 1.248, 7.342], [7.391, 5.178, 3.52], [1.365, 6.618, 6.749], [8.915, 0.011, 12.604], [4.448, 9.062, 5.738]], "Se": [[10.252, 3.012, 4.12], [1.082, 8.074, 4.835], [6.204, 10.277, 4.536], [4.959, 12.686, 6.921], [13.407, 0.896, 6.861], [9.202, 10.227, 6.987], [11.033, 11.439, 10.794], [9.46, 8.336, 5.589], [8.086, 3.898, 11.481], [7.3, 11.746, 12.293], [3.536, 1.076, 0.118], [1.752, 10.354, 11.946], [12.942, 10.964, 7.304], [3.863, 9.59, 8.924], [13.142, 11.771, 2.911], [0.149, 4.665, 5.975], [3.951, 4.416, 5.49], [10.927, 12.248, 12.981], [2.037, 1.757, 7.265], [6.955, 2.691, 6.711], [5.65, 1.895, 3.136], [11.282, 13.404, 9.524], [2.347, 6.85, 12.873], [4.119, 4.763, 1.71], [8.121, 7.716, 11.95], [9.559, 5.204, 4.644], [4.395, 13.048, 10.334], [5.959, 7.234, 6.229], [1.223, 1.398, 10.931], [11.819, 7.148, 2.383], [5.238, 6.224, 10.545], [7.782, 10.409, 0.638], [11.103, 8.695, 0.771], [7.45, 7.424, 2.663], [7.93, 13.369, 9.15], [12.572, 3.958, 11.781], [7.851, 4.271, 1.314], [11.218, 5.567, 10.717], [3.945, 9.906, 1.37], [6.131, 9.619, 9.455], [11.452, 5.114, 1.254], [8.381, 13.397, 5.389], [11.813, 0.158, 3.398], [3.883, 10.919, 12.774], [1.919, 2.24, 3.594], [1.73, 2.44, 12.978], [12.911, 7.424, 7.857], [1.367, 6.745, 10.731], [1.454, 12.652, 1.714], [8.447, 5.889, 8.575], [0.366, 9.356, 8.747], [3.228, 7.977, 3.918], [3.294, 11.684, 2.814], [12.559, 8.247, 12.495], [12.312, 1.618, 1.623], [10.208, 11.922, 5.687], [8.559, 0.53, 1.422], [2.259, 4.713, 9.915], [5.578, 2.616, 8.598], [5.483, 2.229, 12.83], [7.838, 12.033, 2.368]], "Si": [[7.488, 5.945, 10.647], [5.756, 0.334, 8.714], [5.814, 3.276, 1.312], [1.96, 3.334, 5.606], [3.92, 3.337, 3.482], [7.317, 8.317, 4.757]]}}, "structure_relaxed_by_dft": {"cubic_cell_side_angstrom": 13.522, "positions_angstrom": {"As": [[1.088, 8.779, 0.055], [3.294, 11.544, 9.073], [6.12, 8.067, 12.08], [13.431, 12.926, 8.436], [11.755, 3.643, 2.881], [9.794, 3.894, 9.624], [0.131, 3.339, 9.943], [8.565, 1.15, 7.163], [7.092, 5.345, 3.491], [1.262, 6.82, 6.422], [9.187, 0.073, 12.672], [4.458, 8.891, 5.861]], "Se": [[9.805, 3.095, 4.302], [1.297, 8.366, 4.55], [6.053, 10.467, 4.908], [4.306, 12.658, 7.147], [13.026, 1.282, 7.001], [9.821, 10.223, 6.733], [11.6, 11.305, 10.97], [9.533, 8.744, 4.902], [8.479, 3.602, 11.642], [7.993, 11.676, 11.967], [3.548, 1.104, 0.218], [1.742, 10.577, 12.09], [0.454, 11.31, 6.707], [4.244, 9.283, 9.199], [12.901, 11.996, 2.818], [13.515, 4.941, 5.58], [3.809, 4.37, 5.545], [11.529, 12.796, 12.748], [1.736, 2.069, 7.352], [6.496, 2.366, 6.618], [5.615, 1.91, 3.245], [11.146, 12.529, 8.995], [2.284, 6.881, 12.748], [4.053, 4.653, 1.719], [8.458, 7.417, 12.045], [9.197, 5.283, 4.764], [4.57, 12.852, 10.622], [6.246, 7.314, 6.316], [1.183, 1.508, 11.059], [12.299, 6.963, 2.376], [5.408, 5.858, 11.27], [8.0, 10.367, 0.425], [11.428, 8.775, 1.249], [7.102, 7.607, 2.649], [7.744, 13.199, 8.883], [12.556, 4.295, 11.832], [7.76, 4.381, 1.363], [11.289, 5.631, 10.392], [3.858, 9.846, 1.572], [6.442, 9.23, 9.962], [10.891, 5.268, 1.394], [8.324, 13.31, 5.185], [12.193, 0.545, 3.553], [3.988, 10.743, 12.957], [1.763, 2.263, 3.579], [1.855, 2.516, 13.114], [12.913, 7.812, 7.55], [1.374, 6.934, 10.529], [1.424, 12.478, 1.747], [8.261, 5.518, 8.73], [0.729, 9.58, 8.303], [3.474, 7.765, 3.922], [3.267, 11.718, 2.955], [12.415, 8.496, 12.628], [11.634, 1.694, 1.495], [10.339, 12.138, 5.487], [8.751, 0.045, 1.571], [2.005, 4.942, 9.58], [5.408, 2.455, 8.699], [5.594, 2.036, 12.93], [6.972, 12.028, 1.696]], "Si": [[7.618, 5.596, 10.935], [5.522, 0.176, 8.749], [5.815, 3.213, 1.352], [1.731, 3.446, 5.534], [3.809, 3.279, 3.519], [7.277, 8.577, 4.715]]}}, "run_times": ["a learned potential's quench at 0.5 K/ps in LAMMPS, 4 melts to a run, 4 runs (400 atoms): 6,930 to 7,084 s each on 4 vCPUs (AMD EPYC).", "a learned potential's quench of 6 small cells in LAMMPS (79 atoms): 259 s on 4 vCPUs (AMD EPYC).", "r²SCAN-D3 relaxation, 6 runs (78 to 82 atoms): 309 to 1,074 s each on 16 vCPUs (AMD EPYC, Intel Xeon).", "r²SCAN-D3 single point, 6 runs (78 to 82 atoms): 10 to 20 s each on 16 vCPUs (AMD EPYC, Intel Xeon).", "HSE06 single point, 6 runs (78 to 82 atoms): 30 to 69 s each on 16 vCPUs (AMD EPYC, Intel Xeon)."]}